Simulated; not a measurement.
{"series": "Core-level shifts of the host's atoms around a guest on a site of O next to Sn on a site of Zn in wurtzite ZnO", "what_changes": "the guest and the charge, and with them at times the shape or the kind of site", "about": "These values are gathered from the members' own records, and the series may have further members that aren't given here. A pair of members is compared in the methods that have both. The methods disagree on it if two put it in opposite orders, each by more than any stated margin, and it's otherwise too close to tell if one is within that margin. Signs are counted likewise. A percentage is null where the mean size is within the margin. Agreement between methods doesn't show that they're right.", "quantities": [{"quantity": "the O 1s shift of any O that is bonded to H, or else of the defect's own O, or else of the one whose bonds it changes most, or if our count of bonds finds none, of the one within 5.5 Å that has the largest initial-state shift, against its own site in the perfect crystal (or, if it's on none, the mean of the sites), in eV", "methods_and_checks": ["Each is a ΔSCF shift in VASP, with a whole core hole, on r²SCAN's structure in a cell of 140 sites, and is positive for a higher binding energy. A small v is a vacancy. This method missed its lab check: r²SCAN's shifts of hosts' atoms were a mean 56% off those measured for the same bonds at surfaces, at interfaces and in films, mostly too large at charged defects and too small at neutral ones, and its shifts of guests were 89% off. That of Si–H in silicon had the wrong sign, and no metal's line was checked."], "members": [{"member": "F_O–Sn_Zn(+1)", "note": "The O is on or near a site of its own, 2.1 Å from the nearest part of the defect, and has 3 Zn at 1.99 to 2.03 Å and 1 Sn at 2.09 Å.", "r²SCAN": 0.6, "HSE06": 0.62, "PBEsol": 0.57}, {"member": "N_O–Sn_Zn(+1)", "note": "The O is on or near a site of its own, 2.0 Å from the nearest part of the defect, and has 1 Sn at 2.00 Å and 3 Zn at 2.03 to 2.08 Å.", "r²SCAN": 1.17, "HSE06": 1.28, "PBEsol": 1.06}, {"member": "S_O–Sn_Zn(+2)", "note": "The O is on or near a site of its own, 2.0 Å from the nearest part of the defect, and has 1 Sn at 2.01 Å and 3 Zn at 2.03 to 2.07 Å.", "r²SCAN": 1.31, "HSE06": 1.4, "PBEsol": 1.21}], "agreement": {"margin": 0.1, "all methods": {"on_each_member's_sign": {"agree": 3, "disagree": 0}, "on_each_pair's_order": {"agree": 3, "disagree": 0}}, "HSE06 against r²SCAN": {"on_each_member's_sign": {"agree": 3, "disagree": 0}, "on_each_pair's_order": {"agree": 3, "disagree": 0}, "mean_difference": 0.0733, "mean_absolute_difference_as_percent_of_the_mean_size": 7.1, "mean_absolute_difference_in_changes_between_members_as_percent_of_their_mean_size": 12.7}, "PBEsol against r²SCAN": {"on_each_member's_sign": {"agree": 3, "disagree": 0}, "on_each_pair's_order": {"agree": 3, "disagree": 0}, "mean_difference": -0.08, "mean_absolute_difference_as_percent_of_the_mean_size": 7.8, "mean_absolute_difference_in_changes_between_members_as_percent_of_their_mean_size": 11.3}}}]}